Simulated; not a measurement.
{"formula": "HgPoCl", "space_group": "C2/m", "property": "band gap", "method": {"name": "HSE06, without phonons or spin–orbit coupling, but for the values that name the coupling", "program": "dft", "known_error": "In our tests on 27 semiconductors to which it gave under 1 eV, HSE06 missed the measured gap by 0.2 eV on average."}, "notes": ["HSE06's band edges were sought on its k-mesh, at points where the ground state's bands lie at or near their edges, and where its own levels pointed to a narrower gap. So a place that symmetry doesn't fix is usually taken from those bands, and is only rough.", "The change that spin–orbit coupling makes to the gap is from HSE06 made self-consistent with it.", "In our tests on 16 gaps under 4 eV, HSE06 with the coupling was 0.2 eV narrower than measured on average, and it can be 1 eV narrower in an ionic crystal.", "Coordinates of k are in the reciprocal axes of the conventional cell.", "The remaining notes are on the crystal's structure and ground state.", "Nearly all the compounds of Po from which the hull is built are copies of like elements' compounds, so a missing competing phase is likelier than usual.", "The ground state's two gaps alone don't show whether spin–orbit coupling has inverted the bands."], "caution": "Some of these results are doubtful; see the notes after them.", "values": {"band_gap_eV": 0.65, "gap_type": "indirect", "valence_top_at": "zone-boundary point k = (1, 0, −0.5)", "conduction_bottom_at": "near k = (0.63, 0, 0.12)", "least_direct_gap_eV": 0.87, "least_direct_gap_at": "near k = (0.74, 0, 0.11)", "band_gap_with_spin_orbit_eV": 0.55, "least_direct_gap_with_spin_orbit_eV": 0.75}, "structure": {"cell": {"a": 11.819, "b": 4.748, "c": 7.044, "beta": 96.04}, "sites": [["Hg", "4i", 0.0971, 0, 0.2912], ["Po", "4i", 0.3785, 0, 0.9215], ["Cl", "4i", 0.1367, 0, 0.6571]], "relaxed_in": "r²SCAN+rVV10", "starting_structure": "a guess, made by putting other elements into another crystal's structure, with its cell estimated from like compounds, by learned potentials and a fit to DFT's volumes"}, "ground_state": {"method": "r²SCAN+rVV10", "program": "dft", "energy_above_hull_meV_per_atom": 51, "band_gap_eV": 0.3, "band_gap_with_spin_orbit_eV": 0.29, "magnetic_order": "none"}, "notes_on_the_results": {"notes": ["In so narrow a gap the coupling may have inverted the bands, which this calculation doesn't check.", "The remaining notes are on the crystal's structure and ground state.", "The crystal's relaxation began in space group P-1 with 6 atoms in the primitive cell, and ended within 0.03 Å of the higher symmetry of space group C2/m."]}, "run_times": {"this_property": ["HSE06 single point with band energies, 3 runs (6 atoms): from 20 s (30 k-points, bands at 6 k-points) to 44 s (90 k-points, bands at 6 k-points) on 16 vCPUs (Intel Xeon), summing to 92 s.", "HSE06+SOC single point with band energies, 3 runs (6 atoms, 60 k-points): from 48 min (bands at 4 k-points) to 2.4 h (bands at 15 k-points) on 16 vCPUs (Intel Xeon), summing to 5.4 h.", "Together these used 87 vCPU-hours."]}}